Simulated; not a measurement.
{"title": "Diffusion of Cd through Ti₃SiC₂, as an interstitial", "series": ["Cd in conducting carbides, between the sites", "Guests in Ti₃SiC₂, between the sites"], "method": "Plane-wave PAW DFT in our DFT code, in a neutral periodic cell of the ideal crystal, of fixed size, at 0 K, with no zero-point energy or spin–orbit coupling. The learned potential PET-OMat-S 1.0 proposed starting structures, and gives none of the values. r²SCAN relaxed them with quicker settings: a 2×2×2 k-mesh, a smearing of 0.2 eV, coarser grids, larger cores for a host's late metals, and plane waves that fade out around 390 eV. r²SCAN's energies are single points at those structures, on a 6×6×4 mesh (interpolated from a coarser one) with that cutoff at 390 eV and a search for lower electronic and magnetic states, and are extrapolated from a smearing of 0.1 eV to none. PBEsol, RPBE and optB86b-vdW gave single points on the coarse mesh, with spin only where r²SCAN has moments and with those structures stretched to each one's own lattice, and take r²SCAN's correction for the mesh.", "search": "The potential found 33 forms and tried 159 paths between them. r²SCAN then made 27 relaxations, screened the saddles that could matter by single points, and made 30 climbing-image elastic bands, from bent starts. No saddle's vibrations were calculated. The search lets the guest push out a host atom that stays near, but adds no other defect to the ideal crystal. This is diffusion through the perfect lattice, while in a real film grain boundaries are often much faster.", "definitions": "The migration barrier is the highest saddle of the lowest path found on which the guest can travel without end, over the defect's lowest form. The highest saddle over the guest's own element is the solution energy plus the barrier. The guest comes from hexagonal close-packed Cd. The host's formation energy takes its carbon from diamond. A relaxation volume is by how much the defect would swell the crystal at a fixed shape (which the bulk modulus also assumes), and directions are on the conventional cell's three axes.", "known_errors": "Interstitials' barriers in compounds haven't been checked against measurements. In tests, a final mesh 1.6 times as dense moved 9 barriers by 0.01 eV on average (0.4% of their size, and 0.03 eV at most), and 21 vacancies' formation energies by 0.03 eV on average (1.4% of their size, and 0.13 eV at most). Cells of twice the size moved 14 barriers by 0.09 eV on average (3.0% of their size, and 0.39 eV at most), and 12 vacancies' formation energies by 0.07 eV on average (2.3% of their size, and 0.29 eV at most). VASP in our DFT code's place moved 7 barriers by 0.01 eV on average (0.3% of their size, and 0.02 eV at most), and 4 vacancies' formation energies by 0.01 eV on average (0.3% of their size, and 0.02 eV at most). The search can miss a lower path or form. Of 53 routes that a test searched again, twice as hard and with other potentials, 4 ended with a saddle or a resting form over 0.1 eV lower, and 2 with one that much higher, by up to 23% of the barrier. ", "host": {"name": "Ti₃SiC₂", "structure": "layered MAX phase", "space_group": "P6_3/mmc (194)", "r²SCAN lattice constants, Å": [3.067, 3.067, 17.681], "r²SCAN bulk modulus, GPa": 193, "supercell": "192 sites, at least 12.27 Å from their images", "formation energy, eV per atom": {"r²SCAN": -0.97, "PBEsol": -0.93, "RPBE": -0.86, "optB86b-vdW": -0.93}, "r²SCAN mean Bader charges, e": {"Ti": 1.62, "Si": -1.04, "C": -1.92}}, "values": {"migration barrier, eV": {"r²SCAN": 0.59, "PBEsol": 0.55, "RPBE": 0.62, "optB86b-vdW": 0.58}, "solution energy, eV": {"r²SCAN": 2.32, "PBEsol": 2.36, "RPBE": 2.4, "optB86b-vdW": 2.49}, "highest saddle over the guest's own element, eV": {"r²SCAN": 2.92, "PBEsol": 2.91, "RPBE": 3.02, "optB86b-vdW": 3.07}, "directions": "That barrier is for travel within the (0 0 1) plane or any equivalent. No way in all three dimensions was established.", "agreement": "r²SCAN, PBEsol, RPBE and optB86b-vdW put the migration barrier from 0.55 to 0.62 eV, a spread of 12% of r²SCAN's value."}, "rates": {"about": "Each is log₁₀ of a rate in s⁻¹, as ν exp(−E/kT) with that functional's energy. ν is 1.9 THz, the frequency in a sine-shaped well of the limiting hop's r²SCAN height, length and mass. That leaves out the entropy and the number of equivalent hops, which can add two or more decades, and an error of 0.1 eV is 0.75 decades at 400 °C.", "one interstitial's passages over the highest saddle": {"100 °C": {"r²SCAN": 4.2, "PBEsol": 4.8, "RPBE": 4.0, "optB86b-vdW": 4.5}, "400 °C": {"r²SCAN": 7.8, "PBEsol": 8.1, "RPBE": 7.7, "optB86b-vdW": 8.0}, "800 °C": {"r²SCAN": 9.5, "PBEsol": 9.7, "RPBE": 9.4, "optB86b-vdW": 9.6}}}, "the lowest form, in r²SCAN": {"form": "The guest is on a site of Si, 0.06 Å from its centre. Empty or shared site: Si (3.0 Å from the guest). An atom of Si (3.2 Å from the guest) lies off the sites, 2.35 Å from an atom of Si. An atom of Si (4.3 Å from the guest) lies off the sites, 2.32 Å from an atom of Si.", "guest's nearest atoms' distances, Å": {"Ti": [2.76, 2.76, 2.77, 2.77, 2.81, 2.81], "Si": [2.96, 3.01, 3.03, 3.07, 3.16, 3.16]}, "guest's Bader charge, e": -0.69, "guest's Bader volume, Å³": 21.2, "guest's moment, μB": 0.0, "relaxation volume, Å³": 17.1, "atoms around the guest (x y z from it, Å)": "Ti 0.05 -1.77 -2.12; Ti 0.05 -1.77 2.12; Ti -1.48 0.96 -2.13; Ti -1.48 0.96 2.13; Ti 1.60 0.93 2.12; Ti 1.60 0.93 -2.12; Si -1.30 -2.66 0.00; Si 3.01 0.09 0.00; Si 1.51 -2.63 0.00; Si 1.65 2.59 0.00; Si -2.90 1.23 0.00; Si -1.22 2.92 0.00"}, "the highest saddle, in r²SCAN": {"on a hop in which": "an atom of Si moves 2.22 Å, an atom of Si moves 2.06 Å, the guest moves 1.79 Å, an atom of Si moves 1.42 Å and an atom of Si moves 1.11 Å", "guest's nearest atoms' distances, Å": {"Si": [2.42, 2.45, 2.58], "Ti": [2.66, 2.66, 2.71, 2.71, 3.05, 3.05]}, "guest's Bader charge, e": -0.67, "guest's Bader volume, Å³": 19.2, "guest's moment, μB": 0.0, "relaxation volume, Å³": 18.4, "atoms around the guest (x y z from it, Å)": "Si 2.41 -0.16 0.00; Si -2.13 1.20 0.00; Si -0.82 -2.45 0.00; Ti -0.46 1.51 -2.14; Ti -0.46 1.51 2.14; Ti 1.17 -1.26 -2.10; Ti 1.17 -1.26 2.10; Ti -1.93 -1.19 -2.04; Ti -1.93 -1.19 2.04; C -0.39 -0.32 -3.17; C -0.39 -0.32 3.17; Si -0.34 3.22 0.00"}, "path": {"about": "Energies here are r²SCAN's with the quicker settings, over form A, which is the lowest with the final ones. These hops can be repeated without end, and each round advances the guest by 2.66 Å along [1 -1 0] on average.", "forms": {"A": {"energy, eV": 0.0, "form": "The guest is on a site of Si, 0.06 Å from its centre. Empty or shared site: Si (3.0 Å from the guest). An atom of Si (3.2 Å from the guest) lies off the sites, 2.35 Å from an atom of Si. An atom of Si (4.3 Å from the guest) lies off the sites, 2.32 Å from an atom of Si."}, "B": {"energy, eV": 0.52, "form": "The guest lies off the sites, 1.76 Å from the nearest. Empty or shared sites: Si (1.8 Å from the guest), Si (1.8 Å from the guest), Si (1.8 Å from the guest). An atom of Si (2.5 Å from the guest) lies off the sites, 2.45 Å from an atom of Si. An atom of Si (2.5 Å from the guest) lies off the sites, 2.47 Å from an atom of Si. An atom of Si (2.5 Å from the guest) lies off the sites, 2.46 Å from an atom of Si."}, "C": {"energy, eV": 0.04, "form": "The guest is on a site of Si, 0.03 Å from its centre. Empty or shared site: Si (5.3 Å from the guest). An atom of Si (4.7 Å from the guest) lies off the sites, 2.32 Å from an atom of Si. An atom of Si (4.9 Å from the guest) lies off the sites, 2.35 Å from an atom of Si."}}, "hops": [{"from": "B", "to": "A", "in which": "an atom of Si moves 2.22 Å, an atom of Si moves 2.06 Å, the guest moves 1.79 Å, an atom of Si moves 1.42 Å and an atom of Si moves 1.11 Å", "top, eV": 0.59}, {"from": "A", "to": "C", "in which": "an atom of Si moves 0.95 Å", "top, eV": 0.05}, {"from": "C", "to": "C", "in which": "an atom of Si moves 0.52 Å and an atom of Si moves 0.52 Å", "top, eV": 0.03}, {"from": "C", "to": "A", "in which": "an atom of Si moves 0.95 Å", "top, eV": 0.05}, {"from": "A", "to": "B", "in which": "an atom of Si moves 2.22 Å, an atom of Si moves 2.06 Å, the guest moves 1.79 Å, an atom of Si moves 1.42 Å and an atom of Si moves 1.11 Å", "top, eV": 0.59}]}, "run_times": ["r²SCAN relaxation of the perfect supercell, in our DFT code (192 atoms): 189 s on 16 vCPUs (AMD EPYC).", "r²SCAN single points at the full cutoff, on the fine mesh with a search for lower electronic states, and on the coarse mesh, in our DFT code (192 atoms): 1,131 s on 32 vCPUs (AMD EPYC).", "single points in PBEsol, RPBE, optB86b-vdW, in our DFT code (192 atoms): 349 s on 8 vCPUs (AMD EPYC).", "relaxations of a reference crystal or molecule in each functional, in our DFT code, 10 runs (2 to 12 atoms): 4 to 38 s each on 8 vCPUs (AMD EPYC, AMD EPYC 9755, Intel Xeon 6975P-C).", "a search for forms and paths with the learned potential PET-OMat-S 1.0, which only proposes structures, 2 runs (193 atoms): 4,607 to 5,070 s each on 8 vCPUs (AMD EPYC).", "a stretch of the search for the lowest path, which is many r²SCAN relaxations and elastic bands, in our DFT code (193 atoms): 1,747 s on one H100.", "r²SCAN single points at the full cutoff, on the fine mesh with a search for lower electronic states, and on the coarse mesh, in our DFT code, 4 runs (193 atoms): 56 to 59 s each on one H100.", "single points in PBEsol, RPBE, optB86b-vdW, in our DFT code (193 atoms): 35 s on one H100."]}